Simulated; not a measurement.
{"film": "amorphous In–Y oxide (In:Y = 5:1)", "defect": "one H in an oxygen vacancy", "series": "Single H atoms in oxygen vacancies in amorphous In–Y oxide (In:Y = 5:1), from site to site", "method": "Plane-wave PAW DFT in our DFT code, at the one k-point (¼, ¼, ¼) and at the film's own fixed lattice. r²SCAN found the structures, with the middle of a smooth cutoff at 330 eV in the searches and then at 540 eV. HSE06, DD-PBE0 and HISS are single points at those structures, at 510 eV. DD-PBE0 has 1/ε∞ = 0.248 of exact exchange, by the film's calculated ε∞, and HISS is a double range-separated hybrid. An even number of electrons was relaxed without spin, and then tested for a lower magnetic state in r²SCAN, but in the hybrids only at saddles with a narrow gap. \"HSE06, relaxed\" is no single point, but has each structure converged again in HSE06. At each charge DFT relaxed starting structures about the site, and for a full shell that stayed there a learned potential proposed more. The lowest form at the site was taken, which needn't be the lowest in the cell. Where hops were searched, it then settled, step by step, into any lower minimum that it reaches with its electrons kept, either over less than 0.2 eV or, if that minimum is no hop away, by a way no higher than its lowest hop. Values are for the settled form unless they say otherwise. Only forms with the H on metal were searched, and a hydroxyl beside trapped electrons may lie lower, as one did by 1.1 eV in r²SCAN in a cell of amorphous SnO₂. Further electrons count as the defect's if a metal within 4.2 Å of the H has a good share of them, so their trap may be a new bond beside it. Some starts at −1 moved metals, an O or the H by 1 to 3 Å to make room for one, and how fast such a form arises is unknown. The learned potential followed up only the first round of those starts, and only where that gave a new or lower form. A hop moves an O or H by over 1.5 Å to another site, or changes what an H is bonded to. It keeps any trapped electrons at every minimum and saddle on its way, and in r²SCAN has a barrier back of at least 0.15 eV. Its barrier is r²SCAN's highest saddle over the start, with no zero-point energy or correction for images. Where it has several, those within 0.1 eV of that one were tested too, and some lower ones, as where its prefactor is large. Its rate adds the waiting time over any of them that lengthens the wait by a quarter or more in some method. An untested one may still be the slowest. A rate is along that one way, and counts no time in any minimum but the start. A hop's end may fall further. A single hop may be undone, so these aren't the activation energies of diffusion. Climbing-image nudged elastic bands (NEBs) ran towards the likeliest neighbouring minima. A saddle was sought at each hump, and any that converged was relaxed down both sides, until saddles, or NEBs with no hump, joined the two ends, or a few rounds had run. The lowest hops found are given, with each sort of end in turn. Rates are from harmonic transition-state theory with quantum modes and no thermal expansion, times Skodje and Truhlar's tunnelling factor for a parabolic barrier. A prefactor is one saddle's rate divided by exp(−barrier/kT), so it includes the zero-point energy, which the barrier leaves out. Every method's rate has r²SCAN's prefactor, in which any other mode within 15 cm⁻¹ of zero counts as 15. The modes are the whole cell's, at the lower cutoff. Structures and charges are r²SCAN's. A metal counts as bonded to O and to H within 2.65 and 2.45 Å for In and 2.95 and 2.7 Å for Y. A bond to O is broken or made if it passes that by 0.15 Å on both sides. Coordinates are in Å from the O, the vacant site, the H or the middle of two H.", "film's_making": "The film is modelled by 6 cubic and periodic cells of 150 atoms, with no surface and no hydrogen of their own. They're fully oxidised (In at +3, Y at +3), so no cation dopes them, and they have no carriers. A learned potential cooled each from a melt, at 30 K/ps from 1,900 to 700 K, at no pressure. Its cations began mixed at random, and cells so small can't show whether they would separate. 2 more of this film's cells were dropped for beginning to crystallise. r²SCAN relaxed the cells to zero pressure, though a cube keeps a shear stress, mostly of 1 to 2 GPa, and aged them: it put a vacancy (neutral, and +2) or a proton at each O, or a hydride beside each metal atom, relaxed, undid that and relaxed again, and kept forms that were over 0.04 eV lower with no O–O or metal–metal bond. A wider search can still find lower ones. A sputtered or ALD film isn't made so, and its structure may differ.", "known_errors": "A random sample of defects was repeated, across some tens of amorphous oxides of In or Sn with various other cations. At the same structures, 55 r²SCAN barriers differed in VASP by 0.04 eV (root mean square; 5% of their mean). Against the RPA at the same structures, 227 barriers differed by 14% of their mean in r²SCAN, 8% in HSE06, 7% in DD-PBE0 and 18% in HISS (root mean squares). On average r²SCAN's were 7% lower, and HISS's 7% higher. The following tests are of the same methods in amorphous In–Ga–Zn oxides, and not in this film. At 34 sites r²SCAN's search was repeated with twice the effort and another seed. Of their 50 lowest barriers, 37 stayed within 0.05 eV. The rest moved by a median of 24%, and three several-fold, mostly as the defect began in another form. At the full cutoff and with opposite finite differences, 12 hops' r²SCAN prefactors moved by 0.08 of a decade (root mean square; 20%), but the harmonic approximation itself wasn't tested. Converged again in cells eight times as large, in r²SCAN at the lower cutoff, 61 barriers moved by 0.10 eV (root mean square; 12% of their mean), and most where the defect rearranges the film widely. Nine more had saddles whose filled level lay over r²SCAN's conduction edge or within 0.3 eV of it, and at least four of those ionised. Even with their electrons kept at the defect, the nine fell by 25% on average (17% in HSE06 at those structures), and two by over 75%.", "lab_check": "Nothing that this method gives for defects in this film has been checked against measurements. Against six measured amorphous oxides with Sn or Mg, HSE06's gaps were on average 31% too narrow, and HISS's and DD-PBE0's 12 and 15% off (root mean squares). What follows is of the same method in oxides of In, Ga and Zn alone. We found no measured barrier or rate that is known to be this defect's, so these values are unchecked. Models of films' anneals and transistors' drift that were built on like calculations have missed their tests against measurements.", "cell": {"atoms": "In50 Y10 O90", "side_Å": 12.63, "film's_density_g/cm³": 6.63}, "site": "cell 1, site 140 (In3Y), an O that was chosen at random, apart from its cell's others", "charges": [{"charge": "+1", "start": {"vacant_O_site_in_the_perfect_film": {"Bader_charge_e": -1.28, "electron's_potential_energy_over_the_mean_at_O_eV": -0.11}, "hydrogen_is": "H on metal", "hydrogen": [{"nearest_O_Å": 2.457, "its_metals": "In at 1.83 Å (4 O), In at 1.88 Å (4 O)", "Bader_charge_e": -0.42}]}, "search": "50 relaxations at neighbouring places, 27 NEBs and 30 saddles", "hops": [{"hop": "from H on metal to a hydroxyl", "saddles_on_the_way": 2, "H_moves_Å": [2.41], "film's_change": {"furthest_move": "In by 1.09 Å", "move_over_0.5_Å": "2 In and 4 O", "bonds_broken": "5 In–O", "bonds_made": "6 In–O"}, "saddle": {"its_unstable_mode_moves_most": "H", "hydrogen": [{"nearest_O_Å": 1.535, "its_metals": "In at 1.95 Å (5 O), In at 1.99 Å (4 O)", "Bader_charge_e": -0.14}], "atoms_within_3.5_Å_of_the_moving_H_xyz": "H 0.00 0.00 0.00; O -0.62 0.43 1.34; In 0.16 1.26 -1.48; In 0.05 -1.83 -0.77; O -2.09 -1.76 -0.23; In -1.40 -1.53 1.87; O -1.57 2.21 -0.69; O 0.40 -2.56 1.16; O 2.05 -0.34 2.26; In 0.55 0.81 3.01; O 2.15 0.94 -2.15; O 1.28 2.95 -0.11; Y -2.19 1.95 1.57; O 1.46 -1.89 -2.36; O -1.03 0.40 -3.25", "imaginary_wavenumber_cm⁻¹": 1017}, "end": {"hydrogen_is": "a hydroxyl", "hydrogen": [{"nearest_O_Å": 0.968, "next_O_Å": 2.67, "between_those_O_Å": 2.88, "Bader_charge_e": 0.54}], "trapped_electrons": {"of_the_highest_filled_level": "In with 4 O has 16% (and gains 0.54 e), In with 4 O has 14% (and gains 0.51 e)", "closest_of_those_metals": "In–In at 2.95 Å, against 3.13 in the perfect film"}}, "end_over_the_start_eV": {"r²SCAN": -0.83, "HSE06": -0.92, "DD-PBE0": -0.91, "HISS": -0.8, "HSE06, relaxed": -0.92}, "barrier_eV": {"HSE06": 0.58, "DD-PBE0": 0.59, "HISS": 0.8, "HSE06, relaxed": 0.57}, "barrier's_range_across_methods": {"eV": 0.28, "percent_of_their_mean": 46}, "zero-point_change_eV": -0.11, "rates": {"100 °C": {"prefactor_THz": 1500.0, "log10_of_the_rate_per_second": {"r²SCAN": 8.2, "HSE06": 7.3, "DD-PBE0": 7.2, "HISS": 4.4, "HSE06, relaxed": 7.5}, "range_in_decades": 3.8, "H's_rate_over_D's": 2.8}, "250 °C": {"prefactor_THz": 610.0, "log10_of_the_rate_per_second": {"r²SCAN": 9.8, "HSE06": 9.2, "DD-PBE0": 9.1, "HISS": 7.1, "HSE06, relaxed": 9.3}, "range_in_decades": 2.7, "H's_rate_over_D's": 2.0}, "400 °C": {"prefactor_THz": 420.0, "log10_of_the_rate_per_second": {"r²SCAN": 10.8, "HSE06": 10.3, "DD-PBE0": 10.2, "HISS": 8.7, "HSE06, relaxed": 10.3}, "range_in_decades": 2.1, "H's_rate_over_D's": 1.7}}}, {"hop": "from H on metal to a hydroxyl", "saddles_on_the_way": 1, "H_moves_Å": [1.71], "film's_change": {"furthest_move": "In by 0.31 Å"}, "saddle": {"its_unstable_mode_moves_most": "H", "hydrogen": [{"nearest_O_Å": 1.435, "next_O_Å": 2.78, "between_those_O_Å": 3.55, "nearest_O's_metals": "In at 2.13 Å (5 O), In at 2.20 Å (5 O), Y at 2.29 Å (6 O)", "its_metals": "In at 2.07 Å (4 O), In at 2.10 Å (4 O), Y at 2.58 Å (6 O)", "Bader_charge_e": -0.05}], "atoms_within_3.5_Å_of_the_moving_H_xyz": "H 0.00 0.00 0.00; O -0.55 0.45 -1.25; In 0.80 1.28 1.41; In 0.54 -1.69 1.12; Y 0.61 -1.32 -2.14; In -2.46 -0.39 -0.83; O 2.59 0.96 0.33; O -1.25 -2.23 -1.17; O 2.10 -1.84 -0.40; O -1.01 2.39 1.38; O -1.59 -1.67 1.85; In -0.69 2.50 -2.03; O 0.01 0.69 3.31; O 0.73 3.28 -0.75", "imaginary_wavenumber_cm⁻¹": 1199}, "end": {"hydrogen_is": "a hydroxyl", "hydrogen": [{"nearest_O_Å": 0.973, "next_O_Å": 2.46, "between_those_O_Å": 2.99, "Bader_charge_e": 0.55}], "trapped_electrons": {"of_the_highest_filled_level": "In with 4 O has 19% (and gains 0.60 e), In with 4 O has 12% (and gains 0.43 e)", "closest_of_those_metals": "In–In at 2.83 Å, against 3.13 in the perfect film"}}, "end_over_the_start_eV": {"r²SCAN": -0.18, "HSE06": -0.25, "DD-PBE0": -0.24, "HISS": -0.07, "HSE06, relaxed": -0.26}, "barrier_eV": {"HSE06": 0.66, "DD-PBE0": 0.67, "HISS": 0.85, "HSE06, relaxed": 0.66}, "barrier's_range_across_methods": {"eV": 0.21, "percent_of_their_mean": 30}, "zero-point_change_eV": -0.09, "rates": {"100 °C": {"prefactor_THz": 340.0, "log10_of_the_rate_per_second": {"r²SCAN": 5.8, "HSE06": 5.7, "DD-PBE0": 5.5, "HISS": 3.0, "HSE06, relaxed": 5.7}, "range_in_decades": 2.8, "H's_rate_over_D's": 3.7}, "250 °C": {"prefactor_THz": 120.0, "log10_of_the_rate_per_second": {"r²SCAN": 7.9, "HSE06": 7.7, "DD-PBE0": 7.6, "HISS": 5.9, "HSE06, relaxed": 7.7}, "range_in_decades": 2.0, "H's_rate_over_D's": 2.2}, "400 °C": {"prefactor_THz": 77.0, "log10_of_the_rate_per_second": {"r²SCAN": 9.1, "HSE06": 9.0, "DD-PBE0": 8.9, "HISS": 7.5, "HSE06, relaxed": 9.0}, "range_in_decades": 1.5, "H's_rate_over_D's": 1.8}}}, {"hop": "H moves among the metals", "saddles_on_the_way": 3, "H_moves_Å": [4.27], "film's_change": {"furthest_move": "O by 1.07 Å", "move_over_0.5_Å": "6 O and 2 In", "bonds_broken": "6 In–O", "bonds_made": "7 In–O and 1 Y–O"}, "saddle": {"its_unstable_mode_moves_most": "H", "hydrogen": [{"nearest_O_Å": 2.413, "its_metals": "In at 1.91 Å (4 O), Y at 2.36 Å (6 O)", "Bader_charge_e": -0.49}], "atoms_within_3.5_Å_of_the_moving_H_xyz": "H 0.00 0.00 0.00; In -1.34 1.27 -0.48; Y -0.37 -2.25 -0.60; O -1.99 -0.74 -1.15; O -0.07 2.34 0.92; O 1.67 -0.10 2.30; O 0.97 -2.61 1.28; In -0.08 0.41 3.14; O 1.81 -2.13 -1.67", "imaginary_wavenumber_cm⁻¹": 274}, "end": {"hydrogen_is": "H on metal", "hydrogen": [{"nearest_O_Å": 2.469, "its_metals": "In at 1.80 Å (5 O)", "Bader_charge_e": -0.42}]}, "end_over_the_start_eV": {"r²SCAN": 1.95, "HSE06": 1.96, "DD-PBE0": 1.96, "HISS": 2.11}, "barrier's_range_across_methods": {"eV": 0.23, "percent_of_their_mean": 10}, "zero-point_change_eV": -0.08, "rates": {"100 °C": {"prefactor_THz": 820.0, "log10_of_the_rate_per_second": {"r²SCAN": -15.0, "HSE06": -15.7, "DD-PBE0": -15.8, "HISS": -18.2, "HSE06, relaxed": -15.3}, "range_in_decades": 3.1, "H's_rate_over_D's": 1.9}, "250 °C": {"prefactor_THz": 590.0, "log10_of_the_rate_per_second": {"r²SCAN": -6.6, "HSE06": -7.1, "DD-PBE0": -7.1, "HISS": -8.8, "HSE06, relaxed": -6.8}, "range_in_decades": 2.2, "H's_rate_over_D's": 1.6}, "400 °C": {"prefactor_THz": 510.0, "log10_of_the_rate_per_second": {"r²SCAN": -1.9, "HSE06": -2.3, "DD-PBE0": -2.3, "HISS": -3.6, "HSE06, relaxed": -2.1}, "range_in_decades": 1.7, "H's_rate_over_D's": 1.5}}, "notes": ["At the end, relaxing in HSE06 led to another structure, with a move of 1.0 Å, so that has no value."]}]}], "note_on_the_runs": "A run of rough relaxations has up to four, with the time of all and the steps of the longest.", "run_times": ["rough r²SCAN relaxations of a search, in our DFT code, 18 runs (150 atoms): 411 to 1,823 s each on 4 vCPUs (AMD EPYC, AMD EPYC 9755, Intel Xeon).", "rough r²SCAN bands, with their saddles and descents, in our DFT code, 27 runs (150 atoms): 562 to 3,607 s each on 4 vCPUs (AMD EPYC, AMD EPYC 9755, Intel Xeon).", "r²SCAN saddle search and single point, in our DFT code, 3 runs (150 atoms): 232 to 656 s each on 8 vCPUs (AMD EPYC, Intel Xeon).", "single points in HSE06, DD-PBE0, HISS, with the search for lower states, in our DFT code, 6 runs (150 atoms): 43 to 94 s each on one H100.", "HSE06 saddle search and single point, in our DFT code, 3 runs (150 atoms): 30 to 35 s each on one H100.", "r²SCAN relaxation and single point, in our DFT code, 3 runs (150 atoms): 226 to 275 s each on 8 vCPUs (AMD EPYC, AMD EPYC 9755).", "HSE06 relaxation and single point, in our DFT code, 3 runs (150 atoms): 24 to 28 s each on one H100.", "the whole cell's rough r²SCAN force constants, by finite differences, in our DFT code, 5 runs (150 atoms): 136 to 155 s each on one H100.", "single points in r²SCAN, HSE06, DD-PBE0, HISS, with the search for lower states, in our DFT code, 2 runs (150 atoms): 48 to 68 s each on one H100."]}